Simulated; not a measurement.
{"material": "P6₃/mmc MnAs(10-10) on Pnnm PtO₂(010)", "family": "metals on semiconductors and insulators", "design": {"substrate": "PtO2", "film": "MnAs", "fit": 1}, "method": "One abrupt interface between two stoichiometric slabs in vacuum, at 0 K, with the film strained to the substrate. Indices are on the axes of each space group's standard setting. Each crystal was relaxed beforehand in r²SCAN+rVV10 in VASP. The learned potential PET-MAD ranked its faces and endings, and with D3 chose the arrangement, and but for magnetic metals and some other magnets set the film's thinning and inner displacements and each slab's far face, which DFT holds as they are. r²SCAN+rVV10 in our DFT code (PAW, 480 eV, dipole correction) relaxed up to 6 Å on each side of the interface, and the same atoms of each slab alone, for up to three pairs of endings. The values are those of the pair with the highest work of separation less the cost of its two cuts, which is the potential's less what the bare slabs gain in DFT. Band edges are those of the unstrained bulk crystals in HSE06, plus any spin–orbit shift from r²SCAN in VASP, lined up by the atoms' potentials in each slab's middle, and followed to the interface along any field there.", "check_against_measurements": {"summary": "The barriers were compared with published measurements on 249 pairs, whatever face was measured and with a pair's two barriers related by its measured gap, and were 0.45 eV off for electrons and 0.53 for holes (root mean square), with the largest misses on wide gaps. Their differences between two substrates under one metal beat predicting none, though for electrons only narrowly without the gaps of over 5 eV, but those between two metals on one substrate didn't: they were 0.44 eV off against 0.38, though 70% of those measured at 0.2 eV or more had the right sign. The works were compared with those of 62 pairs, mostly from liquid drops on ceramics or glass and then raised by 28% (the median by which the solid metals' calculated surface energies exceed their liquids' measured surface tensions), and were 0.76 J/m² too high on average, most of all on nitrides, SiC and diamond, and their differences were worse than predicting none (1.04 against 0.54 J/m²). The dipole is unchecked. Where two metals' barriers were calculated to differ by 0.65 eV or more, the measured difference was typically a third of that, so a ranking of metals is the calculation's, and may not hold in real contacts. The 25 electron barriers that were calculated at 0.6 eV or less, with 1.5 eV or more for holes, were 0.5 eV too low on average. About a fifth of the library was added after this comparison: most of its magnets, ordered alloys and semimetals, every crystal of over 24 atoms, and those with Pr, Nd or a noble gas. Eleven electron barriers with those metals, seven of them Cr's, were then 0.77 eV off, or 0.43 without Cr on BN, which was 2.2 eV too low. Three more were stopped unfinished.", "properties": {"electron barrier": {"bar": "missed, with an error in a change of substrate of 0.63 eV, against a bar of 0.40 and 1.31 for predicting no change", "least_change_taken_as_resolved": "0.65 eV"}, "hole barrier": {"bar": "missed, with an error in a change of substrate of 0.80 eV, against a bar of 0.40 and 1.71 for predicting no change", "least_change_taken_as_resolved": "0.8 eV"}}, "failed": {"a barrier's change between two metals on one substrate": "an error of 0.44 eV, against a bar of 0.40 and 0.38 for predicting no change", "work of separation": "an error in a change of 1.04 J/m², against a bar of 0.45 and 0.54 for predicting no change"}}, "known_limit": "Against measurements of liquid metals on crystals with a gap, this method's works of separation did worse than predicting no change. They are those of ideal, clean faces, and can be many times the measured ones, above all on diamond, SiC and nitrides.", "warnings": ["r²SCAN often makes a magnetic metal's moments too large, as it may MnAs's.", "Nothing tests how far the two crystals would react in time, or whether this interface could be grown. Other faces, endings or oxygen contents can give very different values."], "caution": "Some of these results are doubtful; see the notes after them.", "substrate": {"formula": "PtO2", "space_group": "Pnnm", "lattice_lengths_A": [4.501, 4.525, 3.154], "face": "(010)", "cells_in_the_ending": 1, "outer_planes_before_relaxing": "O, Pt at 1.1 Å, O₂ at 2.2 Å (the cut goes through a plane of O₂, and leaves it partly filled, with O)", "on_the_relaxed_bare_face": "each element's outermost atom lies at a depth of 0.0 Å for O and 1.1 Å for Pt", "hse06_gap_eV": 2.11, "r2scan_rvv10_gap_without_spin_orbit_coupling_eV": 0.87, "spin_orbit_coupling_included": true, "bare_ionisation_energy_eV": 8.48, "bare_electron_affinity_eV": 6.36}, "film": {"formula": "MnAs", "space_group": "P6_3/mmc", "lattice_lengths_A": [3.736, 3.736, 5.686], "face": "(10-10)", "cells_in_the_ending": 1, "outer_planes_before_relaxing": "As, Mn₂ at 1.1 Å, As at 2.2 Å", "on_the_relaxed_bare_face": "each element's outermost atom lies at a depth of 0.0 Å for As and 1.1 Å for Mn", "note": "The lattice lengths are the unstrained crystal's, and the bare levels the strained film's.", "bare_work_function_eV": 4.91}, "fit": "2 cells of MnAs(10-10) on 3 of PtO₂(010), with [0001] along [101], in 42.6 Å² and 122 atoms; the film is strained by +3.7% and −3.4% in the plane and −0.2% along its normal", "values": {"electron_barrier_eV": 0.93, "hole_barrier_eV": 1.18, "work_of_separation_J_per_m2": 2.8, "shortest_distance_across_A": 1.89, "interface_dipole_eV": -2.38}, "standard_errors": {}, "definitions": {"electron_barrier_eV": "The substrate's conduction edge less the Fermi level.", "hole_barrier_eV": "The Fermi level less the substrate's valence edge.", "work_of_separation_J_per_m2": "The energy to part the interface into two relaxed slabs, with the film still strained.", "shortest_distance_across_A": "The shortest distance between an atom of the substrate and one of the film.", "interface_dipole_eV": "How far joining raises the film's levels against the substrate's, from where a common vacuum level puts them."}, "search": ["the learned potential PET-MAD, with D3's dispersion, relaxed 32 placings, and has a work of separation of 3.47 J/m² for this one", "PtO₂ ends, before relaxing and in one cell of its face, in O, Pt at 1.1 Å, O₂ at 2.2 Å (the cut goes through a plane of O₂, and leaves it partly filled, with O)", "MnAs ends, before relaxing and in one cell of its face, in As, Mn₂ at 1.1 Å, As at 2.2 Å", "the potential has no spin, and was given V in place of Mn", "in the search, magnetic MnAs kept its bulk's structure throughout"], "other_endings": [], "bonding": "shortest distance across 1.89 Å (Mn–O, the film's atom first); contacts within 1.17 times their covalent radii and 0.7 Å of both atoms' shortest: Mn–O 14.1 per nm² at 1.89–2.40 Å, As–Pt 7.0 per nm² at 2.32–2.53 Å, Mn–Pt 2.3 per nm² at 2.62 Å", "magnetism": ["bulk MnAs is ferromagnetic, with 3.8 µB on Mn and 3.6 µB for each formula unit, which came lowest from 6 collinear starts in VASP's r²SCAN before it was relaxed, by 61 meV for each magnetic atom; longer and non-collinear orders weren't tried, and the real crystal's may differ", "in our DFT code's spheres, which differ from VASP's, its magnetic atoms nearest the interface have 3.8 µB on Mn, against 3.8 µB on Mn at the bare face; inside the slab they have 3.6 µB on Mn", "with spins started as in the bulk, the joined cell has 59.5 µB, and its parts 58.3"], "moments_of_the_structures_atoms_bohr_magnetons": [0.26, -0.03, 0.02, -0.08, -0.04, -0.03, 0.0, 0.0, 0.0, -0.0, -0.0, 0.0, 0.0, 0.0, 0.0, 0.0, -0.0, -0.0, 0.0, -0.0, -0.0, -0.0, 0.0, 0.0, -0.0, 0.01, 0.02, 0.1, 0.15, 0.13, 0.26, -0.03, 0.02, -0.08, -0.04, -0.03, 0.0, 0.0, 0.0, -0.0, -0.0, 0.0, 0.0, 0.0, 0.0, 0.0, -0.0, -0.0, 0.0, -0.0, -0.0, 0.0, -0.0, 0.01, -0.01, 0.02, 0.04, 0.06, 0.07, 0.09, 0.26, -0.03, 0.02, -0.08, -0.04, -0.03, 0.0, 0.0, 0.0, -0.0, -0.0, 0.0, 0.0, 0.0, 0.0, 0.0, -0.0, -0.0, 0.0, -0.0, -0.0, 0.0, -0.0, 0.0, 0.0, 0.0, -0.07, 0.03, 0.03, 0.07, -0.27, 3.83, 3.83, -0.17, -0.19, 3.62, 3.62, -0.18, -0.16, 3.57, 3.76, -0.2, -0.13, 2.96, 3.52, -0.02, -0.29, 3.83, 3.83, -0.17, -0.18, 3.61, 3.62, -0.16, -0.18, 3.59, 3.47, -0.18, -0.18, 3.51, 3.8, -0.11], "structure": {"cell_A": [[3.154, 4.501, 0.0], [-6.309, 4.501, 0.0], [0.0, 0.0, 50.4]], "symbols": "O Pt O O Pt O O Pt O O Pt O O Pt O O Pt O O Pt O O Pt O O Pt O O Pt O O Pt O O Pt O O Pt O O Pt O O Pt O O Pt O O Pt O O Pt O O Pt O O Pt O O Pt O O Pt O O Pt O O Pt O O Pt O O Pt O O Pt O O Pt O O Pt O O Pt O As Mn Mn As As Mn Mn As As Mn Mn As As Mn Mn As As Mn Mn As As Mn Mn As As Mn Mn As As Mn Mn As", "substrate_atoms": 90, "positions_from_the_learned_potential_A": [[-3.16, 7.17, 7.68], [-1.58, 6.72, 8.77], [-3.16, 6.11, 9.86], [-4.73, 3.91, 9.82], [-3.16, 4.5, 10.99], [-1.58, 5.13, 12.07], [-3.15, 7.39, 12.16], [-1.58, 6.75, 13.23], [-3.15, 6.12, 14.32], [-4.73, 3.87, 14.41], [-3.15, 4.5, 15.5], [-1.58, 5.13, 16.58], [-3.15, 7.38, 16.67], [-1.58, 6.75, 17.76], [-3.15, 6.12, 18.84], [-4.73, 3.87, 18.94], [-3.15, 4.5, 20.02], [-1.58, 5.13, 21.1], [-3.15, 7.38, 21.2], [-1.58, 6.75, 22.28], [-3.15, 6.12, 23.37], [-4.73, 3.87, 23.46], [-3.15, 4.51, 24.54], [-1.57, 5.13, 25.61], [-3.16, 7.38, 25.67], [-1.59, 6.77, 26.77], [-3.16, 6.14, 27.86], [-4.84, 3.85, 27.87], [-3.1, 4.38, 29.03], [-1.43, 7.23, 30.76], [-0.0, 2.66, 7.68], [-4.73, 6.72, 8.77], [-0.0, 1.61, 9.86], [1.58, 3.91, 9.82], [-0.0, 0.0, 10.99], [-4.73, 5.13, 12.07], [-0.0, 2.89, 12.16], [1.58, 2.25, 13.23], [0.0, 1.62, 14.32], [1.58, 3.87, 14.41], [0.0, 0.0, 15.5], [-4.73, 5.13, 16.58], [-0.0, 2.88, 16.67], [1.58, 2.25, 17.76], [0.0, 1.62, 18.84], [1.58, 3.87, 18.94], [0.0, 0.0, 20.02], [-4.73, 5.13, 21.1], [-0.0, 2.88, 21.2], [1.58, 2.25, 22.28], [0.0, 1.62, 23.37], [1.58, 3.87, 23.46], [-0.0, 0.01, 24.54], [-4.73, 5.16, 25.6], [-0.0, 2.9, 25.69], [1.57, 2.27, 26.78], [0.01, 1.67, 27.91], [1.58, 3.89, 27.9], [-3.21, 8.81, 29.04], [-4.74, 4.96, 30.1], [-3.16, 2.66, 7.68], [-1.58, 2.21, 8.77], [-0.0, 6.11, 9.86], [-1.58, 3.91, 9.82], [-0.0, 4.5, 10.99], [1.58, 5.13, 12.07], [-3.15, 2.89, 12.16], [-1.58, 2.25, 13.23], [-0.0, 6.12, 14.32], [-1.58, 3.87, 14.41], [0.0, 4.5, 15.5], [1.58, 5.13, 16.58], [-3.15, 2.88, 16.67], [-1.58, 2.25, 17.76], [-0.0, 6.12, 18.84], [-1.58, 3.87, 18.94], [0.0, 4.5, 20.02], [1.58, 5.13, 21.1], [-3.15, 2.88, 21.2], [-1.58, 2.25, 22.28], [-0.0, 6.12, 23.37], [-1.58, 3.87, 23.46], [0.0, 4.51, 24.54], [1.57, 5.17, 25.61], [-3.15, 2.91, 25.71], [-1.56, 2.29, 26.81], [0.0, 6.21, 27.91], [-1.49, 3.9, 28.0], [0.05, 4.45, 29.22], [1.64, 5.18, 30.48], [-1.63, 7.73, 42.72], [-4.0, 7.73, 41.64], [-5.57, 5.48, 41.64], [-0.05, 3.23, 40.56], [-3.21, 8.86, 39.49], [-2.42, 6.61, 38.41], [-4.0, 4.36, 38.41], [-4.78, 6.61, 37.34], [-1.63, 7.73, 36.26], [-4.0, 7.73, 35.18], [-5.57, 5.48, 35.18], [-0.05, 3.23, 34.11], [-3.21, 8.86, 33.03], [-2.42, 6.61, 31.95], [-4.0, 4.36, 31.95], [-4.78, 6.61, 30.88], [1.52, 5.48, 42.72], [-0.84, 5.48, 41.64], [-2.42, 3.23, 41.64], [-3.21, 5.48, 40.56], [-0.05, 6.61, 39.49], [0.74, 4.36, 38.41], [-0.84, 2.11, 38.41], [-1.63, 4.36, 37.34], [1.52, 5.48, 36.26], [-0.84, 5.48, 35.18], [-2.42, 3.23, 35.18], [-3.21, 5.48, 34.11], [-0.05, 6.61, 33.03], [0.74, 4.36, 31.95], [-0.84, 2.11, 31.95], [-1.63, 4.36, 30.88]], "relaxed_positions_A": [[-3.16, 7.17, 7.68], [-1.58, 6.72, 8.77], [-3.16, 6.11, 9.86], [-4.73, 3.91, 9.82], [-3.16, 4.5, 10.99], [-1.58, 5.13, 12.07], [-3.15, 7.39, 12.16], [-1.58, 6.75, 13.23], [-3.15, 6.12, 14.32], [-4.73, 3.87, 14.41], [-3.15, 4.5, 15.5], [-1.58, 5.13, 16.58], [-3.15, 7.38, 16.67], [-1.58, 6.75, 17.76], [-3.15, 6.12, 18.84], [-4.73, 3.87, 18.94], [-3.15, 4.5, 20.02], [-1.58, 5.13, 21.1], [-3.15, 7.38, 21.2], [-1.58, 6.75, 22.28], [-3.15, 6.12, 23.37], [-4.73, 3.87, 23.46], [-3.16, 4.5, 24.54], [-1.57, 5.11, 25.63], [-3.18, 7.36, 25.68], [-1.61, 6.76, 26.78], [-3.16, 6.09, 27.89], [-4.87, 3.88, 27.92], [-3.28, 4.46, 29.13], [-0.68, 7.64, 30.58], [-0.0, 2.66, 7.68], [-4.73, 6.72, 8.77], [-0.0, 1.61, 9.86], [1.58, 3.91, 9.82], [-0.0, 0.0, 10.99], [-4.73, 5.13, 12.07], [-0.0, 2.89, 12.16], [1.58, 2.25, 13.23], [0.0, 1.62, 14.32], [1.58, 3.87, 14.41], [0.0, 0.0, 15.5], [-4.73, 5.13, 16.58], [0.0, 2.88, 16.67], [1.58, 2.25, 17.76], [0.0, 1.62, 18.84], [1.58, 3.87, 18.94], [0.0, 0.0, 20.02], [-4.73, 5.13, 21.1], [0.0, 2.88, 21.2], [1.58, 2.25, 22.28], [0.0, 1.62, 23.37], [1.58, 3.87, 23.46], [-0.01, 0.0, 24.53], [-4.74, 5.11, 25.61], [0.0, 2.9, 25.71], [1.57, 2.24, 26.77], [-0.01, 1.66, 27.88], [1.57, 3.86, 27.87], [-3.25, 8.92, 29.05], [-4.83, 5.41, 30.11], [-3.16, 2.66, 7.68], [-1.58, 2.21, 8.77], [-0.0, 6.11, 9.86], [-1.58, 3.91, 9.82], [-0.0, 4.5, 10.99], [1.58, 5.13, 12.07], [-3.15, 2.89, 12.16], [-1.58, 2.25, 13.23], [0.0, 6.12, 14.32], [-1.58, 3.87, 14.41], [0.0, 4.5, 15.5], [1.58, 5.13, 16.58], [-3.15, 2.88, 16.67], [-1.58, 2.25, 17.76], [0.0, 6.12, 18.84], [-1.58, 3.87, 18.94], [0.0, 4.5, 20.02], [1.58, 5.13, 21.1], [-3.15, 2.88, 21.2], [-1.58, 2.25, 22.28], [0.0, 6.12, 23.37], [-1.58, 3.87, 23.46], [0.0, 4.51, 24.53], [1.57, 5.18, 25.59], [-3.18, 2.88, 25.71], [-1.6, 2.29, 26.8], [-0.03, 6.2, 27.85], [-1.65, 3.81, 28.1], [-0.03, 4.46, 29.1], [1.56, 5.4, 30.06], [-1.19, 8.02, 42.62], [-3.56, 8.02, 41.55], [-5.14, 5.77, 41.55], [0.38, 3.52, 40.47], [-2.77, 9.14, 39.39], [-1.98, 6.89, 38.32], [-3.56, 4.64, 38.32], [-4.35, 6.89, 37.24], [-1.19, 8.02, 36.16], [-3.57, 8.01, 35.1], [-5.15, 5.77, 35.06], [0.36, 3.53, 34.04], [-2.9, 9.05, 32.88], [-1.67, 6.84, 31.98], [-3.75, 4.72, 31.89], [-3.84, 7.35, 30.82], [1.96, 5.77, 42.62], [-0.41, 5.77, 41.55], [-1.98, 3.52, 41.55], [-2.77, 5.77, 40.47], [0.38, 6.89, 39.39], [1.17, 4.64, 38.32], [-0.41, 2.39, 38.32], [-1.19, 4.64, 37.24], [1.96, 5.77, 36.16], [-0.39, 5.77, 35.1], [-1.96, 3.52, 35.14], [-2.76, 5.78, 34.03], [0.59, 6.92, 33.04], [1.02, 4.72, 31.92], [-0.34, 2.37, 30.65], [-1.48, 4.73, 30.88]], "largest_force_eV_per_A": 0.373}, "notes_on_the_results": {"warnings": ["Alone, the slab of PtO₂ has states deep in its gap, as a face that isn't fully reconstructed does. Its bare levels, the dipole and the work may therefore be far from a real surface's, and so may the line-up where the crystals hardly bond.", "The joined cell has rearranged, moving an atom of O in PtO₂ by 2.7 Å and an atom of Mn in MnAs by 1.2 Å, and another search could end elsewhere.", "The crystals have begun to react or mix, and the values include that. These atoms have lost at least half of their shortest bonds to their own crystal, and are bonded to the other: 1 O of PtO₂ (from Pt to Mn).", "Relaxation hadn't settled in the joined cell (0.37 eV/Å)."]}, "run_times": ["structure search with the learned potential PET-MAD and D3 (122 atoms): 276 s on 16 vCPUs (AMD EPYC).", "r²SCAN+rVV10 potentials and edges of a bulk crystal in our DFT code (6 atoms): 5 s on 16 vCPUs (AMD EPYC).", "HSE06 band edges of a bulk crystal in our DFT code (6 atoms): 6 s on 16 vCPUs (AMD EPYC).", "r²SCAN+rVV10 relaxation of a slab in our DFT code, 5 runs (32 to 122 atoms): 114 to 3,638 s each on 16 vCPUs (AMD EPYC, Intel Xeon).", "r²SCAN+rVV10 single point of a slab in our DFT code (122 atoms): 662 s on 60 vCPUs (AMD EPYC).", "r²SCAN+rVV10 single point of a slab in our DFT code, 2 runs (32 to 90 atoms): 65 to 121 s each on 16 vCPUs (AMD EPYC)."]}